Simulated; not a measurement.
{"material": "R-3 MgTiO₃(10-14) on I-43d Bi₄Si₃O₁₂(110)", "family": "junctions of semiconductors and insulators", "design": {"substrate": "Bi4Si3O12", "film": "MgTiO3", "fit": 1}, "method": "One abrupt interface between two stoichiometric slabs in vacuum, at 0 K, with the film strained to the substrate. Indices are on the axes of each space group's standard setting. Each crystal was relaxed beforehand in r²SCAN+rVV10 in VASP. The learned potential PET-MAD ranked its faces and endings, and with D3 chose the arrangement, and but for magnetic metals and some other magnets set the film's thinning and inner displacements and each slab's far face, which DFT holds as they are. r²SCAN+rVV10 in our DFT code (PAW, 480 eV, dipole correction) relaxed up to 6 Å on each side of the interface, and the same atoms of each slab alone, for up to three pairs of endings. The values are those of the pair with the highest work of separation less the cost of its two cuts, which is the potential's less what the bare slabs gain in DFT. Band edges are those of the unstrained bulk crystals in HSE06, plus any spin–orbit shift, lined up by the atoms' potentials in each slab's middle, and followed to the interface along any field there. The spin–orbit shifts of Bi₄Si₃O₁₂ are HSE06's own, on that build. They're how far the whole zone's edges move, against the mean potential, when the coupling is turned on.", "check_against_measurements": {"summary": "The valence offsets were compared with published measurements on 103 pairs, whatever face was measured, and the conduction offsets on 40, many of them derived from measured gaps. They were 0.91 and 0.93 eV off (root mean square). Half of the valence offsets were within 0.38 eV, but 19 missed by over 1 eV, and the worst by 3.9 eV. Sorted afterwards, those with a face that is said to be made neutral by a partly filled plane, or with a warning of a field, did no better than predicting no change, and those with a gap of over 6 eV were about 1.2 eV off. The work and the dipole are unchecked. About a fifth of the library was added after this comparison: most of its magnets, ordered alloys and semimetals, every crystal of over 24 atoms, and those with Pr, Nd or a noble gas.", "properties": {"valence offset": {"bar": "missed, with a mean error in a change of 0.92 eV, against a bar of 0.35 and 1.76 for predicting no change", "least_change_taken_as_resolved": "0.95 eV"}, "conduction offset": {"bar": "missed, with a mean error in a change of 0.70 eV, against a bar of 0.35 and 1.42 for predicting no change", "least_change_taken_as_resolved": "0.95 eV"}}}, "known_limit": "Our DFT code often warns that a k-mesh, which is shifted off Γ, lacks the crystal's symmetry. For 107 bulk crystals with that warning, the HSE06 gaps were within 0.1 eV of VASP's. Its effect on the slabs is untested.", "warnings": ["Only those faces of Bi₄Si₃O₁₂ that have small cells were tried, so it may have one of lower energy.", "Nothing tests how far the two crystals would react in time, or whether this interface could be grown. Other faces, endings or oxygen contents can give very different values."], "caution": "Some of these results are doubtful; see the notes after them.", "substrate": {"formula": "Bi4Si3O12", "space_group": "I-43d", "lattice_lengths_A": [10.239, 10.239, 10.239], "face": "(110)", "cells_in_the_ending": 1, "outer_planes_before_relaxing": "O, Bi at 0.6 Å, O at 1.1 Å, BiSiO₂ at 1.7 Å (the cut goes through a plane of Bi₂, and leaves it partly filled, with Bi)", "on_the_relaxed_bare_face": "each element's outermost atom lies at a depth of 0.0 Å for O, 0.7 Å for Bi and 1.3 Å for Si", "hse06_gap_eV": 4.69, "r2scan_rvv10_gap_without_spin_orbit_coupling_eV": 4.54, "spin_orbit_coupling_included": true, "bare_ionisation_energy_eV": 7.23, "bare_electron_affinity_eV": 2.54}, "film": {"formula": "MgTiO3", "space_group": "R-3", "lattice_lengths_A": [5.045, 5.045, 13.805], "face": "(10-14)", "cells_in_the_ending": 1, "outer_planes_before_relaxing": "O, O₂ at 0.7 Å, MgTi at 1.1 Å, MgTi at 1.5 Å (the cut goes through a plane of O₂, and leaves it partly filled, with O)", "on_the_relaxed_bare_face": "each element's outermost atom lies at a depth of 0.0 Å for O, 1.0 Å for Ti and 1.1 Å for Mg", "note": "The lattice lengths are the unstrained crystal's, and the bare levels the strained film's.", "hse06_gap_eV": 5.26, "r2scan_rvv10_gap_without_spin_orbit_coupling_eV": 4.02, "spin_orbit_coupling_included": false, "bare_ionisation_energy_eV": 8.45, "bare_electron_affinity_eV": 3.19}, "fit": "2 cells of MgTiO₃(10-14) on 1 of Bi₄Si₃O₁₂(110), with [12-3-1] along [1-1-1], in 74.1 Å² and 235 atoms; the film is strained by +1.5% and −2.5% in the plane and +0.7% along its normal", "values": {"valence_offset_eV": -1.11, "conduction_offset_eV": -0.55, "work_of_separation_J_per_m2": 0.92, "shortest_distance_across_A": 2.0, "interface_dipole_eV": 0.11, "alignment": "staggered (type II), with the lower conduction edge in MgTiO₃ and the higher valence edge in Bi₄Si₃O₁₂"}, "standard_errors": {}, "definitions": {"valence_offset_eV": "The film's valence edge less the substrate's.", "conduction_offset_eV": "The film's conduction edge less the substrate's.", "work_of_separation_J_per_m2": "The energy to part the interface into two relaxed slabs, with the film still strained.", "shortest_distance_across_A": "The shortest distance between an atom of the substrate and one of the film.", "interface_dipole_eV": "How far joining raises the film's levels against the substrate's, from where a common vacuum level puts them."}, "search": ["the learned potential PET-MAD, with D3's dispersion, relaxed 32 placings, and has a work of separation of 0.97 J/m² for this one", "Bi₄Si₃O₁₂ ends, before relaxing and in one cell of its face, in O, Bi at 0.6 Å, O at 1.1 Å, BiSiO₂ at 1.7 Å (the cut goes through a plane of Bi₂, and leaves it partly filled, with Bi)", "MgTiO₃ ends, before relaxing and in one cell of its face, in O, O₂ at 0.7 Å, MgTi at 1.1 Å, MgTi at 1.5 Å (the cut goes through a plane of O₂, and leaves it partly filled, with O)"], "other_endings": [], "bonding": "shortest distance across 2.00 Å (Mg–O, the film's atom first); contacts within 1.17 times their covalent radii and 0.7 Å of both atoms' shortest: Mg–O 4.0 per nm² at 2.00–2.17 Å, O–Bi 2.7 per nm² at 2.25–2.41 Å, Ti–Bi 1.3 per nm² at 3.06 Å", "structure": {"cell_A": [[8.867, 0.0, 0.0], [-2.956, 8.36, 0.0], [0.0, 0.0, 51.2]], "symbols": "O Bi O Si O O Bi O O Si O O Bi O O Si O O Bi Bi O O Si O O Bi O O Si O O Bi O O Si O O Bi Bi O O Si O O Bi O O Si O O Bi O O Si O O Bi Bi O O Si O O Bi O O Si O O Bi O O Si O O Bi Bi O O Si O O Bi O O Si O O Bi O O Si O Bi O O O O Mg Ti Ti Mg O O O O O O Mg Ti Ti Mg O O O O O O Mg Ti Ti Mg O O O O O O Mg Ti Ti Mg O O O O O O Mg Ti Ti Mg O O O O O O Mg Ti Ti Mg O O O O O O Mg Ti Ti Mg O O O O O O Mg Ti Ti Mg O O O O O O Mg Ti Ti Mg O O O O O O Mg Ti Ti Mg O O O O O O Mg Ti Ti Mg O O O O O O Mg Ti Ti Mg O O O O O O Mg Ti Ti Mg O O O O O O Mg Ti Ti Mg O O O", "substrate_atoms": 95, "positions_from_the_learned_potential_A": [[-1.24, 4.66, 6.65], [5.41, 4.82, 7.37], [4.1, 3.22, 7.61], [-0.74, 3.81, 7.93], [-0.19, 2.3, 7.8], [6.65, 3.7, 8.69], [0.67, 7.05, 8.27], [4.18, 0.7, 8.52], [4.49, 8.1, 8.77], [3.81, 2.23, 8.87], [0.28, 4.7, 8.88], [2.23, 2.37, 9.31], [0.36, 1.0, 9.32], [4.86, 5.55, 9.45], [2.39, 6.4, 9.3], [3.93, 6.91, 9.67], [-0.51, 7.37, 9.99], [4.6, 2.64, 10.26], [6.09, 4.13, 10.84], [1.61, 4.24, 10.56], [0.07, 2.56, 11.06], [3.82, 7.35, 11.24], [-0.73, 6.8, 11.51], [6.55, 6.5, 11.71], [0.09, 5.42, 11.75], [4.89, 0.67, 11.77], [6.56, 2.07, 12.05], [4.52, 4.6, 12.3], [-0.73, 2.07, 12.44], [-0.2, 7.9, 12.59], [-0.2, 0.61, 12.85], [4.91, 6.95, 13.06], [2.12, 4.02, 13.1], [3.86, 2.05, 13.13], [3.69, 3.66, 13.33], [2.76, 8.21, 13.65], [-0.57, 3.07, 13.72], [0.48, 4.92, 14.24], [1.96, 0.74, 14.24], [-2.05, 7.25, 14.75], [4.24, 4.03, 14.82], [2.22, 7.84, 15.14], [2.38, 6.23, 15.34], [0.64, 8.2, 15.37], [6.39, 2.77, 15.41], [-1.68, 4.79, 15.62], [1.28, 3.72, 15.88], [-2.22, 6.27, 16.05], [6.04, 0.36, 16.21], [5.08, 6.29, 16.47], [3.43, 4.86, 16.68], [1.6, 1.25, 16.72], [8.03, 2.23, 16.75], [0.74, 2.61, 16.95], [5.34, 3.25, 17.27], [-1.35, 6.75, 17.34], [3.0, 0.0, 17.86], [7.43, 0.0, 17.86], [3.08, 6.75, 18.37], [0.91, 3.25, 18.44], [5.17, 2.61, 18.76], [3.6, 2.23, 18.96], [6.04, 1.25, 18.99], [-1.0, 4.86, 19.03], [0.64, 6.29, 19.24], [1.55, 0.34, 19.48], [2.2, 6.32, 19.69], [5.76, 3.7, 19.79], [2.73, 4.81, 20.08], [1.93, 2.72, 20.31], [5.12, 8.18, 20.56], [-2.08, 6.2, 20.36], [-2.15, 7.81, 20.63], [-0.07, 4.14, 20.86], [2.38, 7.29, 21.02], [6.37, 0.77, 21.59], [4.78, 4.89, 21.3], [3.71, 3.04, 22.06], [-1.44, 8.24, 22.04], [-0.59, 3.76, 22.34], [-0.1, 2.21, 22.52], [6.62, 3.7, 22.42], [0.99, 6.92, 23.41], [4.54, 0.83, 23.22], [7.22, 0.06, 23.59], [3.8, 2.28, 23.52], [-0.13, 4.77, 23.52], [2.39, 2.01, 24.29], [0.69, 0.77, 23.79], [5.47, 6.16, 23.13], [2.89, 6.15, 23.75], [4.31, 6.85, 24.06], [4.54, 3.32, 24.55], [6.35, 4.57, 24.44], [4.92, 6.55, 25.55], [8.21, 1.13, 44.55], [0.68, 7.55, 43.88], [4.48, 6.66, 43.92], [2.37, 0.74, 43.42], [-0.57, 2.74, 43.57], [5.06, 8.26, 43.26], [-0.62, 6.27, 42.99], [0.16, 4.46, 42.94], [-1.97, 7.8, 42.86], [2.29, 5.93, 42.05], [6.52, 5.41, 41.88], [4.86, 7.59, 41.17], [-0.2, 6.85, 41.1], [0.77, 5.09, 40.83], [-2.24, 7.22, 40.83], [3.42, 0.1, 40.41], [3.4, 6.39, 40.41], [1.4, 0.46, 40.12], [-0.71, 3.9, 40.06], [6.51, 6.08, 39.35], [1.83, 5.59, 39.16], [0.21, 7.76, 38.44], [4.0, 7.04, 38.43], [1.99, 1.1, 38.1], [-0.97, 3.21, 38.09], [7.61, 0.27, 37.69], [-1.25, 6.55, 37.68], [-0.31, 4.8, 37.35], [-2.43, 8.25, 37.34], [1.86, 6.25, 36.61], [6.04, 5.75, 36.44], [4.42, 7.92, 35.71], [-0.66, 7.2, 35.7], [0.28, 5.44, 35.37], [6.2, 7.55, 35.36], [2.95, 0.43, 34.96], [-0.0, 2.53, 34.95], [0.94, 0.78, 34.62], [-1.18, 4.23, 34.61], [6.07, 6.41, 33.89], [1.38, 5.9, 33.71], [-0.24, 8.08, 32.98], [0.59, 3.18, 32.97], [1.54, 1.42, 32.64], [7.45, 3.53, 32.63], [1.25, 4.77, 32.23], [-1.7, 6.87, 32.22], [-0.76, 5.12, 31.89], [0.07, 0.21, 31.89], [1.4, 6.58, 31.16], [5.57, 6.08, 30.98], [1.01, 4.08, 30.25], [-1.13, 7.51, 30.22], [-0.16, 5.77, 29.92], [5.73, 7.88, 29.92], [2.51, 0.74, 29.49], [-0.46, 2.86, 29.58], [0.5, 1.13, 29.24], [7.22, 4.54, 29.22], [5.56, 6.75, 28.47], [0.93, 6.25, 28.25], [2.22, 0.12, 27.44], [0.16, 3.55, 27.5], [1.03, 1.79, 27.36], [7.05, 3.9, 27.32], [0.82, 5.2, 26.78], [-2.32, 7.23, 26.81], [-1.26, 5.48, 26.53], [8.52, 0.64, 26.5], [0.86, 6.91, 25.65], [2.3, 5.31, 44.55], [6.59, 3.37, 43.88], [1.53, 2.48, 43.92], [5.32, 4.92, 43.42], [2.39, 6.92, 43.57], [2.1, 4.08, 43.26], [5.29, 2.09, 42.99], [6.07, 0.28, 42.94], [3.95, 3.62, 42.86], [8.2, 1.75, 42.05], [3.57, 1.23, 41.88], [1.91, 3.41, 41.17], [5.71, 2.67, 41.1], [6.68, 0.91, 40.83], [3.67, 3.04, 40.83], [6.37, 4.28, 40.41], [0.45, 2.21, 40.41], [4.36, 4.64, 40.12], [2.24, 8.08, 40.06], [3.56, 1.9, 39.35], [7.74, 1.41, 39.16], [6.12, 3.58, 38.44], [1.04, 2.86, 38.43], [4.94, 5.28, 38.1], [1.99, 7.39, 38.09], [1.7, 4.45, 37.69], [4.66, 2.37, 37.68], [5.6, 0.62, 37.35], [3.48, 4.07, 37.34], [7.77, 2.07, 36.61], [3.08, 1.57, 36.44], [1.46, 3.74, 35.71], [5.25, 3.02, 35.7], [6.2, 1.26, 35.37], [3.24, 3.37, 35.36], [5.91, 4.61, 34.96], [2.95, 6.71, 34.95], [3.9, 4.96, 34.62], [4.73, 0.05, 34.61], [3.11, 2.23, 33.89], [7.29, 1.72, 33.71], [5.67, 3.9, 32.98], [3.55, 7.36, 32.97], [4.49, 5.6, 32.64], [1.54, 7.71, 32.63], [7.16, 0.59, 32.23], [4.21, 2.69, 32.22], [5.15, 0.94, 31.89], [3.03, 4.39, 31.89], [7.3, 2.38, 31.19], [2.63, 1.88, 30.95], [3.95, 8.26, 30.26], [4.77, 3.35, 30.22], [5.71, 1.59, 29.94], [2.78, 3.67, 29.85], [5.4, 4.96, 29.51], [2.49, 7.06, 29.47], [3.44, 5.3, 29.18], [4.27, 0.37, 29.13], [2.67, 2.56, 28.38], [6.86, 2.05, 28.35], [5.21, 4.29, 27.47], [3.05, 7.72, 27.43], [3.92, 5.92, 27.17], [1.11, 8.12, 27.09], [6.77, 1.05, 26.83], [3.84, 3.12, 26.47], [4.71, 1.29, 26.44], [2.49, 4.66, 26.46], [6.94, 2.72, 25.89]], "relaxed_positions_A": [[-1.24, 4.66, 6.65], [5.41, 4.82, 7.37], [4.1, 3.22, 7.61], [-0.74, 3.81, 7.93], [-0.19, 2.3, 7.8], [6.65, 3.7, 8.69], [0.67, 7.05, 8.27], [4.18, 0.7, 8.52], [4.49, 8.1, 8.77], [3.81, 2.23, 8.87], [0.28, 4.7, 8.88], [2.23, 2.37, 9.31], [0.36, 1.0, 9.32], [4.86, 5.55, 9.45], [2.39, 6.4, 9.3], [3.93, 6.91, 9.67], [-0.51, 7.37, 9.99], [4.6, 2.64, 10.26], [6.09, 4.13, 10.84], [1.61, 4.24, 10.56], [0.07, 2.56, 11.06], [3.82, 7.35, 11.24], [-0.73, 6.8, 11.51], [6.55, 6.5, 11.71], [0.09, 5.42, 11.75], [4.89, 0.67, 11.77], [6.56, 2.07, 12.05], [4.52, 4.6, 12.3], [-0.73, 2.07, 12.44], [-0.2, 7.9, 12.59], [-0.2, 0.61, 12.85], [4.91, 6.95, 13.06], [2.12, 4.02, 13.1], [3.86, 2.05, 13.13], [3.69, 3.66, 13.33], [2.76, 8.21, 13.65], [-0.57, 3.07, 13.72], [0.48, 4.92, 14.24], [1.96, 0.74, 14.24], [-2.05, 7.25, 14.75], [4.24, 4.03, 14.82], [2.22, 7.84, 15.14], [2.38, 6.23, 15.34], [0.64, 8.2, 15.37], [6.39, 2.77, 15.41], [-1.68, 4.79, 15.62], [1.28, 3.72, 15.88], [-2.22, 6.27, 16.05], [6.04, 0.36, 16.21], [5.08, 6.29, 16.47], [3.43, 4.86, 16.68], [1.6, 1.25, 16.72], [8.03, 2.23, 16.75], [0.74, 2.61, 16.95], [5.34, 3.25, 17.27], [-1.35, 6.75, 17.34], [3.0, 0.0, 17.86], [7.43, 0.0, 17.86], [3.08, 6.75, 18.37], [0.91, 3.25, 18.44], [5.17, 2.61, 18.76], [3.6, 2.23, 18.96], [6.04, 1.25, 18.99], [-1.0, 4.86, 19.03], [0.64, 6.29, 19.24], [1.54, 0.33, 19.46], [2.2, 6.31, 19.69], [5.75, 3.71, 19.79], [2.73, 4.81, 20.08], [1.93, 2.72, 20.29], [5.13, 8.17, 20.58], [-2.08, 6.2, 20.37], [-2.15, 7.8, 20.63], [-0.07, 4.13, 20.86], [2.38, 7.28, 21.02], [6.38, 0.77, 21.58], [4.77, 4.87, 21.3], [3.72, 3.02, 22.05], [-1.41, 8.25, 22.02], [-0.59, 3.75, 22.33], [-0.09, 2.2, 22.52], [6.62, 3.67, 22.41], [1.01, 6.93, 23.39], [4.54, 0.82, 23.24], [7.21, 0.06, 23.6], [3.81, 2.27, 23.51], [-0.15, 4.76, 23.52], [2.38, 2.0, 24.28], [0.7, 0.74, 23.77], [5.5, 6.18, 23.13], [2.91, 6.14, 23.72], [4.32, 6.85, 24.05], [4.53, 3.33, 24.54], [6.36, 4.56, 24.42], [4.91, 6.55, 25.55], [8.2, 1.13, 44.55], [0.67, 7.55, 43.89], [4.47, 6.66, 43.92], [2.36, 0.75, 43.43], [-0.58, 2.75, 43.58], [5.05, 8.26, 43.26], [-0.63, 6.28, 43.0], [0.15, 4.47, 42.95], [-1.97, 7.81, 42.86], [2.28, 5.93, 42.06], [6.51, 5.41, 41.89], [4.85, 7.6, 41.18], [-0.21, 6.85, 41.1], [0.76, 5.09, 40.83], [-2.25, 7.23, 40.84], [3.41, 0.11, 40.41], [3.39, 6.39, 40.42], [1.4, 0.46, 40.12], [-0.72, 3.91, 40.07], [6.5, 6.09, 39.36], [1.82, 5.59, 39.17], [0.2, 7.77, 38.44], [3.99, 7.05, 38.44], [1.98, 1.11, 38.11], [-0.98, 3.21, 38.09], [7.6, 0.27, 37.7], [-1.26, 6.56, 37.69], [-0.32, 4.8, 37.36], [-2.44, 8.26, 37.35], [1.85, 6.26, 36.62], [6.03, 5.75, 36.44], [4.41, 7.93, 35.72], [-0.67, 7.21, 35.71], [0.28, 5.45, 35.38], [6.19, 7.55, 35.37], [2.94, 0.43, 34.97], [-0.01, 2.54, 34.96], [0.94, 0.78, 34.63], [-1.19, 4.24, 34.62], [6.06, 6.42, 33.9], [1.37, 5.91, 33.72], [-0.25, 8.09, 32.99], [0.58, 3.19, 32.98], [1.53, 1.43, 32.65], [7.44, 3.53, 32.64], [1.24, 4.77, 32.24], [-1.71, 6.88, 32.23], [-0.77, 5.12, 31.9], [0.06, 0.22, 31.89], [1.4, 6.59, 31.17], [5.57, 6.08, 30.98], [1.0, 4.09, 30.26], [-1.13, 7.51, 30.22], [-0.17, 5.78, 29.91], [5.72, 7.89, 29.93], [2.5, 0.74, 29.49], [-0.46, 2.86, 29.59], [0.49, 1.14, 29.23], [7.21, 4.54, 29.23], [5.56, 6.76, 28.47], [0.93, 6.25, 28.24], [2.22, 0.12, 27.45], [0.15, 3.56, 27.51], [1.02, 1.79, 27.35], [7.06, 3.9, 27.33], [0.82, 5.21, 26.77], [-2.32, 7.24, 26.8], [-1.27, 5.49, 26.53], [8.52, 0.65, 26.49], [0.86, 6.91, 25.64], [2.29, 5.31, 44.55], [6.58, 3.37, 43.89], [1.52, 2.48, 43.92], [5.31, 4.93, 43.43], [2.38, 6.93, 43.58], [2.09, 4.08, 43.26], [5.28, 2.1, 43.0], [6.06, 0.29, 42.95], [3.94, 3.63, 42.86], [8.19, 1.75, 42.06], [3.56, 1.23, 41.89], [1.9, 3.42, 41.18], [5.7, 2.67, 41.1], [6.67, 0.91, 40.83], [3.66, 3.05, 40.84], [6.37, 4.29, 40.41], [0.44, 2.21, 40.42], [4.35, 4.64, 40.12], [2.23, 8.09, 40.07], [3.55, 1.91, 39.36], [7.73, 1.41, 39.17], [6.11, 3.59, 38.44], [1.03, 2.87, 38.44], [4.93, 5.29, 38.11], [1.98, 7.39, 38.09], [1.69, 4.45, 37.7], [4.65, 2.38, 37.69], [5.6, 0.62, 37.36], [3.47, 4.08, 37.35], [7.76, 2.08, 36.62], [3.07, 1.57, 36.44], [1.45, 3.75, 35.72], [5.24, 3.03, 35.71], [6.19, 1.27, 35.38], [3.23, 3.37, 35.37], [5.9, 4.61, 34.97], [2.95, 6.72, 34.96], [3.89, 4.96, 34.63], [4.72, 0.06, 34.62], [3.1, 2.24, 33.9], [7.28, 1.73, 33.72], [5.66, 3.91, 32.99], [3.54, 7.37, 32.98], [4.48, 5.61, 32.65], [1.53, 7.71, 32.64], [7.15, 0.59, 32.24], [4.2, 2.7, 32.23], [5.14, 0.94, 31.9], [3.02, 4.4, 31.89], [7.3, 2.39, 31.19], [2.62, 1.89, 30.95], [3.94, 8.26, 30.27], [4.76, 3.35, 30.22], [5.7, 1.59, 29.93], [2.78, 3.67, 29.86], [5.39, 4.96, 29.51], [2.48, 7.06, 29.47], [3.43, 5.31, 29.19], [4.27, 0.37, 29.13], [2.66, 2.56, 28.39], [6.86, 2.05, 28.34], [5.21, 4.3, 27.49], [3.05, 7.73, 27.43], [3.91, 5.93, 27.16], [1.11, 8.13, 27.09], [6.77, 1.06, 26.81], [3.85, 3.13, 26.46], [4.71, 1.3, 26.44], [2.49, 4.66, 26.46], [6.93, 2.74, 25.88]], "largest_force_eV_per_A": 0.068}, "notes_on_the_results": {"warnings": ["Bi₄Si₃O₁₂'s bare levels, and so the dipole, are those of its partly filled plane, and may be far from a real surface's. So may the line-up, where the crystals hardly bond.", "MgTiO₃'s bare levels, and so the dipole, are those of its partly filled plane, and may be far from a real surface's. So may the line-up, where the crystals hardly bond.", "The joined cell has rearranged, moving an atom of O in Bi₄Si₃O₁₂ by 1.5 Å, and another search could end elsewhere.", "Alone, the slab of Bi₄Si₃O₁₂ has rearranged, moving an atom of O by 1.2 Å, much as in the joined cell. Its bare levels are that slab's, and the work is measured against it.", "The comparison with measurements had no search of the whole zone, and took every spin–orbit shift from r²SCAN, so it doesn't test how the edges of Bi₄Si₃O₁₂ are found here."]}, "run_times": ["structure search with the learned potential PET-MAD and D3 (235 atoms): 631 s on 16 vCPUs (AMD EPYC).", "r²SCAN+rVV10 potentials and edges of a bulk crystal in our DFT code, 2 runs (10 to 38 atoms): 5 to 25 s each on 16 vCPUs (AMD EPYC).", "HSE06 band edges of a bulk crystal in our DFT code (38 atoms): 42 s on 60 vCPUs (AMD EPYC).", "HSE06 band edges of a bulk crystal in our DFT code (10 atoms): 7 s on 16 vCPUs (AMD EPYC).", "r²SCAN+rVV10 relaxation of a slab in our DFT code, 3 runs (95 to 235 atoms): 69 to 281 s each on 16 vCPUs (AMD EPYC, Intel Xeon).", "r²SCAN+rVV10 single point of a slab in our DFT code (235 atoms): 538 s on 60 vCPUs (Intel Xeon).", "r²SCAN+rVV10 single point of a slab in our DFT code, 2 runs (95 to 140 atoms): 91 to 159 s each on 16 vCPUs (AMD EPYC, Intel Xeon).", "HSE06 band edges of Bi₄Si₃O₁₂, at listed points and over the zone, in our DFT code (38 atoms): 83 s on 16 vCPUs (Intel Xeon).", "HSE06 band edges of Bi₄Si₃O₁₂ over the zone, without and with spin–orbit coupling, each started from r²SCAN, in our DFT code (38 atoms): 3,776 s on 16 vCPUs (Intel Xeon).", "HSE06 band edges of MgTiO₃, at listed points and over the zone, in our DFT code (10 atoms): 13 s on 16 vCPUs (AMD EPYC)."]}